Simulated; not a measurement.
{"formula": "CaAlSiN3", "space_group": "P2_1", "property": "effective masses", "method": {"name": "r²SCAN without spin–orbit coupling or phonons, as the bare bands' conductivity masses, averaged over each edge's carriers at 300 K", "program": "The DFT code and BoltzTraP2 26.3.1", "known_error": "In our tests against HSE06 with spin–orbit coupling, r²SCAN's mean masses were 8% off for the electrons of 12 semiconductors and 13% off for the holes of nine, which were mostly too light."}, "notes": ["A carrier's mass is the harmonic mean over directions.", "The distance to the next band is the least at one k-point, among the states within 0.1 eV of the edge.", "Coordinates of k are in the reciprocal axes of the conventional cell.", "The remaining notes are on the crystal's structure and ground state.", "The gap in r²SCAN is typically 20 to 30% too narrow, by our tests."], "values": {"electron_mass_mₑ": 1.1, "electron_masses_by_direction_mₑ": {"at 8° from a": 0.77, "along b": 0.93, "at 8° from the normal to the ab plane": 2.9}, "electron_density_of_states_mass_mₑ": 1.3, "effective_density_of_conduction_states_at_300_K_per_cm3": 3.7e+19, "conduction_bottom_at": "Γ", "distance_to_the_next_conduction_band_eV": 0.36, "hole_mass_mₑ": 2.1, "hole_masses_by_direction_mₑ": {"at 4° from the normal to the ab plane": 1.1, "at 4° from a": 3.4, "along b": 4.4}, "hole_density_of_states_mass_mₑ": 3.4, "effective_density_of_valence_states_at_300_K_per_cm3": 1.6e+20, "valence_top_at": "near k = (0, 0.17, 0)", "distance_to_the_next_valence_band_eV": 0.44}, "structure": {"cell": {"a": 5.648, "b": 5.043, "c": 5.662, "beta": 119.6}, "sites": [["Ca", "2a", 0.1905, 0, 0.0059], ["Al", "2a", 0.1683, 0.4686, 0.6528], ["Si", "2a", 0.4833, 0.9722, 0.6499], ["N", "2a", 0.1739, 0.1059, 0.5836], ["N", "2a", 0.2604, 0.5061, 0.0166], ["N", "2a", 0.4213, 0.6305, 0.5672]], "relaxed_in": "r²SCAN", "starting_structure": "a guess, made by putting other elements into another crystal's structure, and relaxing or resizing it with learned potentials"}, "ground_state": {"method": "r²SCAN", "program": "dft", "energy_above_hull_meV_per_atom": 0, "magnetic_order": "none"}, "run_times": {"this_property": ["r²SCAN single point with band energies, 2 runs (12 atoms, 64 k-points): 10 s (bands at 1 k-point) and 22 s (bands at 112 k-points) on 4 vCPUs (AMD EPYC).", "r²SCAN single point with band energies, 4 runs (12 atoms, 64 k-points): from 9 s to 18 s (both of those: bands at 320 k-points) on 16 vCPUs (AMD EPYC), summing to 58 s.", "BoltzTraP2, band interpolation and Boltzmann transport (12 atoms, 4 bands, 628 irreducible k-points): 6 s on 4 vCPUs (AMD EPYC).", "Together these used 18 vCPU-minutes."]}}